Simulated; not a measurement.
{"material": "amorphous Si₆₉Ta₃₁ oxynitride with 6% N", "family": "silicate, aluminate and oxynitride glasses", "design": {"Al": 0, "Mg": 0, "Sr": 0, "La": 0, "Y": 0, "Sc": 0, "Ta": 31, "Ti": 0, "nitrogen": 6}, "nominal_atomic_percent": {"Si": 22.31, "Ta": 10.03, "O": 63.6, "N": 4.06}, "method": "One small cell of this glass, which a learned potential quenched from the melt. r²SCAN in the DFT code relaxed the atoms without spin, in a cell whose volume the potential had set, and HSE06 was run on the result. A gap lies between a cell's highest filled and lowest empty levels at Γ, so tail and defect states count. The formation energy is from the elements' crystals and O₂ and N₂ molecules, with no correction. The quench is many orders of magnitude faster than any real melt's, and the glass has no hydrogen or pores, so a deposited film may be denser or lighter. This composition may crystallise, unmix or lose nitrogen when it is really melted.", "check_against_measurements": "None of these values has been checked against measurements.", "atoms_in_the_cell": {"N": 3, "O": 52, "Si": 17, "Ta": 9}, "shows_crystalline_order": false, "formation_energy_ev_per_atom": -2.779, "r2scan_gap_ev": 3.522, "hse06_gap_ev": 4.497, "relaxation": {"converged": true, "steps": 9, "energy_change_ev": -0.299, "largest_force_left_ev_per_angstrom": 0.026}, "structure_from_the_learned_potential": {"cubic_cell_side_angstrom": 10.789, "positions_angstrom": {"N": [[4.072, 6.83, 2.331], [0.314, 6.49, 8.432], [5.618, 2.676, 7.817]], "O": [[0.925, 9.007, 6.257], [1.435, 1.979, 10.542], [10.708, 10.656, 4.36], [0.555, 8.27, 1.13], [9.211, 4.689, 4.762], [4.059, 10.287, 1.356], [0.768, 2.91, 4.607], [2.18, 6.316, 0.138], [3.986, 0.81, 3.586], [4.788, 5.284, 7.749], [10.147, 5.929, 0.167], [3.544, 3.486, 6.269], [1.811, 0.68, 1.907], [0.497, 3.986, 9.263], [3.913, 2.28, 1.518], [0.461, 8.163, 3.808], [4.158, 4.663, 0.407], [3.129, 3.394, 8.865], [9.378, 4.658, 7.409], [4.531, 10.287, 5.869], [10.263, 0.295, 0.411], [5.551, 2.256, 10.396], [4.403, 7.44, 10.738], [9.418, 6.945, 2.433], [8.717, 8.419, 10.472], [7.664, 0.538, 10.057], [10.539, 2.312, 1.977], [7.127, 6.254, 0.565], [0.524, 8.792, 9.193], [8.051, 10.202, 5.127], [6.741, 7.193, 8.892], [9.443, 9.471, 2.379], [9.727, 6.96, 6.188], [7.336, 5.947, 6.357], [4.362, 8.09, 7.498], [7.806, 0.324, 2.061], [1.097, 4.487, 6.754], [5.139, 6.86, 5.187], [8.579, 4.564, 1.95], [7.426, 0.608, 7.425], [0.227, 4.863, 2.534], [2.425, 1.023, 5.693], [6.521, 5.868, 3.143], [6.533, 8.991, 6.856], [6.505, 8.843, 0.423], [2.484, 9.655, 4.289], [1.229, 1.967, 7.839], [4.988, 10.547, 8.478], [5.808, 8.455, 3.095], [8.874, 2.011, 4.0], [6.211, 3.814, 1.551], [9.085, 9.33, 7.46]], "Si": [[8.896, 5.553, 6.115], [10.427, 8.188, 2.438], [0.099, 4.888, 7.971], [7.275, 7.58, 10.373], [7.818, 10.014, 6.741], [3.686, 6.174, 0.764], [5.328, 6.914, 3.583], [1.623, 2.815, 9.189], [0.945, 9.423, 4.686], [0.61, 1.341, 1.004], [4.941, 3.243, 0.716], [9.853, 5.579, 1.698], [7.045, 5.157, 1.793], [4.326, 3.696, 7.72], [3.419, 0.856, 2.066], [3.406, 0.06, 4.882], [4.988, 9.533, 7.211]], "Ta": [[6.161, 1.252, 8.827], [0.647, 7.184, 10.285], [10.12, 3.449, 3.551], [5.777, 6.747, 7.128], [4.87, 8.596, 1.427], [10.585, 8.159, 7.48], [1.818, 2.762, 6.194], [8.551, 10.272, 0.488], [8.915, 0.17, 3.674]]}}, "structure_relaxed_by_dft": {"cubic_cell_side_angstrom": 10.789, "positions_angstrom": {"N": [[4.148, 6.792, 2.286], [0.303, 6.466, 8.445], [5.498, 2.674, 7.758]], "O": [[1.01, 8.948, 6.273], [1.441, 2.014, 10.558], [10.685, 10.602, 4.433], [0.589, 8.176, 1.15], [9.244, 4.681, 4.828], [4.077, 10.29, 1.302], [0.737, 2.908, 4.579], [2.212, 6.231, 0.106], [4.019, 0.802, 3.546], [4.753, 5.317, 7.744], [10.157, 5.922, 0.169], [3.456, 3.569, 6.276], [1.841, 0.675, 1.883], [0.388, 3.931, 9.262], [3.931, 2.279, 1.472], [0.498, 8.13, 3.824], [4.242, 4.662, 0.344], [3.065, 3.493, 8.883], [9.256, 4.694, 7.481], [4.531, 10.318, 5.854], [10.308, 0.273, 0.382], [5.636, 2.282, 10.389], [4.377, 7.469, 10.739], [9.434, 6.941, 2.46], [8.716, 8.377, 10.435], [7.687, 0.447, 10.053], [10.551, 2.237, 2.027], [7.129, 6.218, 0.569], [0.538, 8.763, 9.199], [7.997, 10.239, 5.087], [6.721, 7.172, 8.896], [9.498, 9.48, 2.388], [9.714, 6.968, 6.231], [7.306, 5.99, 6.362], [4.381, 8.146, 7.515], [7.832, 0.294, 2.042], [0.939, 4.403, 6.769], [5.097, 6.822, 5.209], [8.585, 4.575, 1.987], [7.46, 0.668, 7.402], [0.213, 4.815, 2.523], [2.434, 1.066, 5.628], [6.558, 5.909, 3.181], [6.549, 9.047, 6.864], [6.544, 8.799, 0.451], [2.493, 9.66, 4.276], [1.29, 1.949, 7.843], [5.014, 10.626, 8.457], [5.709, 8.463, 3.158], [8.85, 2.01, 4.004], [6.205, 3.812, 1.639], [9.113, 9.37, 7.403]], "Si": [[8.862, 5.575, 6.152], [10.456, 8.185, 2.457], [10.784, 4.876, 8.0], [7.279, 7.541, 10.37], [7.834, 10.066, 6.717], [3.732, 6.158, 0.732], [5.307, 6.897, 3.597], [1.582, 2.842, 9.191], [0.965, 9.39, 4.703], [0.623, 1.333, 1.005], [4.995, 3.245, 0.716], [9.854, 5.585, 1.704], [7.046, 5.165, 1.833], [4.241, 3.746, 7.723], [3.453, 0.842, 2.024], [3.411, 0.076, 4.847], [5.005, 9.592, 7.204]], "Ta": [[6.185, 1.329, 8.758], [0.691, 7.147, 10.279], [10.097, 3.453, 3.574], [5.736, 6.769, 7.128], [4.909, 8.601, 1.426], [10.606, 8.179, 7.489], [1.78, 2.769, 6.196], [8.588, 10.247, 0.467], [8.926, 0.183, 3.66]]}}, "run_times": ["a learned potential's quench at 7 K/ps in LAMMPS, 4 melts to a run, 4 runs (399 atoms): 3,501 to 4,663 s each on 4 vCPUs (AMD EPYC).", "a learned potential's quench of 6 small cells in LAMMPS (80 atoms): 245 s on 4 vCPUs (AMD EPYC).", "r²SCAN relaxation, 6 runs (77 to 81 atoms): 41 to 98 s each on 16 vCPUs (AMD EPYC, Intel Xeon).", "r²SCAN single point, 6 runs (77 to 81 atoms): 6 to 21 s each on 16 vCPUs (AMD EPYC, Intel Xeon).", "HSE06 single point, 6 runs (77 to 81 atoms): 13 to 24 s each on 16 vCPUs (AMD EPYC)."]}